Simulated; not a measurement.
{"series": "Local modes of Al_In–C_O in bixbyite In₂O₃, by charge", "what_changes": "the charge", "about": "These values are gathered from the members' own records, and the series may have further members that aren't given here. A pair of members is compared in the methods that have both. The methods disagree on it if two put it in opposite orders, each by more than any stated margin, and it's otherwise too close to tell if one is within that margin. Signs are counted likewise. A percentage is null where the mean size is within the margin. Agreement between methods doesn't show that they're right.", "quantities": [{"quantity": "the harmonic wavenumber of the highest local vibrational mode of the defect's light atoms and their neighbours, in cm⁻¹", "methods_and_checks": ["Plane-wave PAW DFT in VASP, by finite displacements, in cells of 64 to 224 sites. Each method relaxes the defect itself, on one fixed lattice. A mode counts as local only outside the host's phonon bands, so a defect with none may still vibrate faster than one whose mode lies in a gap between them. Another method's value is for the mode that is highest in r²SCAN, though it may not be that method's own highest. It's r²SCAN's value times their ratio, which may be from a smaller cell or fewer k-points. A small v is a vacancy. For modes of heavier atoms, r²SCAN passed a check against 45 measured lines in semiconductors, with none in an oxide. It found no mode for one. Its harmonic values of the rest were 2.0% off on average and 9% at worst, and its changes between defects in one host were 8% off, with the right sign in 269 of the 270 that were over 3%. HSE06 was about 2% off, and PBEsol and RPBE 3 to 4% too low."], "members": [{"member": "+2", "note": "In r²SCAN it lies 123% above the host's phonon bands. The light atom with the largest share is C (62%), which is nearest to O at 1.28 Å and O at 1.28 Å. Its form may be metastable in r²SCAN.", "r²SCAN": 1398.0, "HSE06": 1442.0, "PBEsol": 1371.0, "RPBE": 1360.0}, {"member": "+4", "note": "In r²SCAN it lies 123% above the host's phonon bands. The light atom with the largest share is C (62%), which is nearest to O at 1.28 Å and O at 1.28 Å.", "r²SCAN": 1403.0, "HSE06": 1458.0, "PBEsol": 1351.0, "RPBE": 1379.0}], "agreement": {"margin": 10.0, "all methods": {"on_each_member's_sign": {"agree": 2, "disagree": 0}, "on_each_pair's_order": {"agree": 0, "disagree": 1}}, "HSE06 against r²SCAN": {"on_each_member's_sign": {"agree": 2, "disagree": 0}, "on_each_pair's_order": {"agree": 0, "disagree": 0, "too_close_to_tell": 1}, "mean_difference": 49.5, "mean_absolute_difference_as_percent_of_the_mean_size": 3.5, "mean_absolute_difference_in_changes_between_members_as_percent_of_their_mean_size": null}, "PBEsol against r²SCAN": {"on_each_member's_sign": {"agree": 2, "disagree": 0}, "on_each_pair's_order": {"agree": 0, "disagree": 0, "too_close_to_tell": 1}, "mean_difference": -39.5, "mean_absolute_difference_as_percent_of_the_mean_size": 2.8, "mean_absolute_difference_in_changes_between_members_as_percent_of_their_mean_size": null}, "RPBE against r²SCAN": {"on_each_member's_sign": {"agree": 2, "disagree": 0}, "on_each_pair's_order": {"agree": 0, "disagree": 0, "too_close_to_tell": 1}, "mean_difference": -31.0, "mean_absolute_difference_as_percent_of_the_mean_size": 2.2, "mean_absolute_difference_in_changes_between_members_as_percent_of_their_mean_size": null}}}]}